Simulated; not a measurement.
{"material": "Pnma PtSi(100) on R-3 CaSnO₃(01-12)", "family": "metals on semiconductors and insulators", "design": {"substrate": "CaSnO3 R-3", "film": "PtSi", "fit": 1}, "method": "One abrupt interface between two stoichiometric slabs in vacuum, at 0 K, with the film strained to the substrate. Indices are on the axes of each space group's standard setting. Each crystal was relaxed beforehand in r²SCAN+rVV10 in VASP. The learned potential PET-MAD ranked its faces and endings, and with D3 chose the arrangement, and but for magnetic metals and some other magnets set the film's thinning and inner displacements and each slab's far face, which DFT holds as they are. r²SCAN+rVV10 in our DFT code (PAW, 480 eV, dipole correction) relaxed up to 6 Å on each side of the interface, and the same atoms of each slab alone, for up to three pairs of endings. The values are those of the pair with the highest work of separation less the cost of its two cuts, which is the potential's less what the bare slabs gain in DFT. Band edges are those of the unstrained bulk crystals in HSE06, plus any spin–orbit shift from r²SCAN in VASP, lined up by the atoms' potentials in each slab's middle, and followed to the interface along any field there.", "check_against_measurements": {"summary": "The barriers were compared with published measurements on 249 pairs, whatever face was measured and with a pair's two barriers related by its measured gap, and were 0.45 eV off for electrons and 0.53 for holes (root mean square), with the largest misses on wide gaps. Their differences between two substrates under one metal beat predicting none, though for electrons only narrowly without the gaps of over 5 eV, but those between two metals on one substrate didn't: they were 0.44 eV off against 0.38, though 70% of those measured at 0.2 eV or more had the right sign. The works were compared with those of 62 pairs, mostly from liquid drops on ceramics or glass and then raised by 28% (the median by which the solid metals' calculated surface energies exceed their liquids' measured surface tensions), and were 0.76 J/m² too high on average, most of all on nitrides, SiC and diamond, and their differences were worse than predicting none (1.04 against 0.54 J/m²). The dipole is unchecked. Where two metals' barriers were calculated to differ by 0.65 eV or more, the measured difference was typically a third of that, so a ranking of metals is the calculation's, and may not hold in real contacts. The 25 electron barriers that were calculated at 0.6 eV or less, with 1.5 eV or more for holes, were 0.5 eV too low on average. About a fifth of the library was added after this comparison: most of its magnets, ordered alloys and semimetals, every crystal of over 24 atoms, and those with Pr, Nd or a noble gas. Eleven electron barriers with those metals, seven of them Cr's, were then 0.77 eV off, or 0.43 without Cr on BN, which was 2.2 eV too low. Three more were stopped unfinished.", "properties": {"electron barrier": {"bar": "missed, with an error in a change of substrate of 0.63 eV, against a bar of 0.40 and 1.31 for predicting no change", "least_change_taken_as_resolved": "0.65 eV"}, "hole barrier": {"bar": "missed, with an error in a change of substrate of 0.80 eV, against a bar of 0.40 and 1.71 for predicting no change", "least_change_taken_as_resolved": "0.8 eV"}}, "failed": {"a barrier's change between two metals on one substrate": "an error of 0.44 eV, against a bar of 0.40 and 0.38 for predicting no change", "work of separation": "an error in a change of 1.04 J/m², against a bar of 0.45 and 0.54 for predicting no change"}}, "known_limit": "Against measurements of liquid metals on crystals with a gap, this method's works of separation did worse than predicting no change. They are those of ideal, clean faces, and can be many times the measured ones, above all on diamond, SiC and nitrides. Our DFT code often warns that a k-mesh, which is shifted off Γ, lacks the crystal's symmetry. For 107 bulk crystals with that warning, the HSE06 gaps were within 0.1 eV of VASP's. Its effect on the slabs is untested.", "warnings": ["Nothing tests how far the two crystals would react in time, or whether this interface could be grown. Other faces, endings or oxygen contents can give very different values."], "substrate": {"formula": "CaSnO3", "space_group": "R-3", "lattice_lengths_A": [5.504, 5.504, 15.254], "face": "(01-12)", "cells_in_the_ending": 1, "outer_planes_before_relaxing": "O₂, CaSn at 0.5 Å, O₂ at 1.3 Å, CaSnO at 2.2 Å", "on_the_relaxed_bare_face": "each element's outermost atom lies at a depth of 0.0 Å for O, 0.3 Å for Ca and 0.7 Å for Sn", "hse06_gap_eV": 4.8, "r2scan_rvv10_gap_without_spin_orbit_coupling_eV": 3.74, "spin_orbit_coupling_included": true, "bare_ionisation_energy_eV": 7.04, "bare_electron_affinity_eV": 2.23}, "film": {"formula": "PtSi", "space_group": "Pnma", "lattice_lengths_A": [5.611, 3.606, 5.932], "face": "(100)", "cells_in_the_ending": 1, "outer_planes_before_relaxing": "Si, Pt₂ at 1.0 Å, Si at 2.0 Å, Si at 2.8 Å", "on_the_relaxed_bare_face": "each element's outermost atom lies at a depth of 0.0 Å for Si and 0.8 Å for Pt", "note": "The lattice lengths are the unstrained crystal's, and the bare levels the strained film's.", "bare_work_function_eV": 5.11}, "fit": "3 cells of PtSi(100) on 2 of CaSnO₃(01-12), with [001] along [01-1-1], in 66.0 Å² and 160 atoms; the film is strained by +1.7% and +1.1% in the plane and −1.3% along its normal", "values": {"electron_barrier_eV": 1.7, "hole_barrier_eV": 3.11, "work_of_separation_J_per_m2": 1.68, "shortest_distance_across_A": 1.65, "interface_dipole_eV": 1.18}, "standard_errors": {}, "definitions": {"electron_barrier_eV": "The substrate's conduction edge less the Fermi level.", "hole_barrier_eV": "The Fermi level less the substrate's valence edge.", "work_of_separation_J_per_m2": "The energy to part the interface into two relaxed slabs, with the film still strained.", "shortest_distance_across_A": "The shortest distance between an atom of the substrate and one of the film.", "interface_dipole_eV": "How far joining raises the film's levels against the substrate's, from where a common vacuum level puts them."}, "search": ["the learned potential PET-MAD, with D3's dispersion, relaxed 32 placings, and has a work of separation of 1.70 J/m² for this one", "CaSnO₃ ends, before relaxing and in one cell of its face, in O₂, CaSn at 0.5 Å, O₂ at 1.3 Å, CaSnO at 2.2 Å", "PtSi ends, before relaxing and in one cell of its face, in Si, Pt₂ at 1.0 Å, Si at 2.0 Å, Si at 2.8 Å"], "other_endings": [], "bonding": "shortest distance across 1.65 Å (Si–O, the film's atom first); contacts within 1.17 times their covalent radii and 0.7 Å of both atoms' shortest: Si–O 3.0 per nm² at 1.65–1.66 Å, Si–Sn 1.5 per nm² at 2.55 Å, Pt–Sn 1.5 per nm² at 2.78 Å, Pt–Ca 4.5 per nm² at 3.12–3.52 Å", "structure": {"cell_A": [[0.0, 5.996, 0.0], [-11.007, 0.0, 0.0], [0.0, 0.0, 48.0]], "symbols": "O O Ca Sn O O Sn Ca O O O O Ca Sn O O Sn Ca O O O O Ca Sn O O Sn Ca O O O O Ca Sn O O Sn Ca O O O O Ca Sn O O Sn Ca O O O O Ca Sn O O Sn Ca O O O O Ca Sn O O Sn Ca O O O O Ca Sn O O Sn Ca O O O O Ca Sn O O Sn Ca O O O O Ca Sn O O Sn Ca O O Si Pt Pt Si Si Pt Pt Si Si Pt Pt Si Si Pt Pt Si Si Pt Pt Si Si Pt Pt Si Si Pt Pt Si Si Pt Pt Si Si Pt Pt Si Si Pt Pt Si Si Pt Pt Si Si Pt Pt Si Si Pt Pt Si Si Pt Pt Si Si Pt Pt Si", "substrate_atoms": 100, "positions_from_the_learned_potential_A": [[-4.89, 4.53, 7.35], [-3.82, 1.42, 7.62], [-2.9, 3.56, 7.63], [-10.96, 0.31, 8.0], [-1.16, 1.91, 8.42], [-1.7, 5.29, 8.68], [-2.78, 0.9, 9.38], [-5.54, 3.63, 9.49], [-4.55, 5.94, 9.81], [-3.4, 2.86, 9.93], [-2.07, 0.98, 11.32], [-0.96, 3.86, 11.6], [-5.52, 0.1, 11.8], [-2.75, 2.9, 11.88], [-3.88, 4.47, 12.57], [-4.38, 1.83, 12.75], [-5.5, 3.41, 13.44], [-2.75, 0.2, 13.57], [-1.79, 2.45, 13.73], [-0.67, 5.35, 13.99], [-4.84, 3.48, 15.38], [-3.71, 0.39, 15.64], [-2.75, 2.63, 15.8], [-0.0, 5.42, 15.93], [-1.12, 1.0, 16.62], [-1.63, 4.36, 16.79], [-2.75, 5.94, 17.48], [-5.5, 2.73, 17.61], [-4.54, 4.97, 17.77], [-3.42, 1.88, 18.03], [-2.09, 0.01, 19.42], [-0.96, 2.91, 19.68], [-5.5, 5.16, 19.84], [-2.75, 1.95, 19.97], [-3.88, 3.52, 20.66], [-4.38, 0.89, 20.83], [-5.51, 2.46, 21.52], [-2.76, 5.26, 21.65], [-1.79, 1.49, 21.8], [-0.69, 4.41, 22.03], [-4.88, 2.52, 23.5], [-3.67, 5.19, 23.75], [-2.7, 1.83, 23.87], [-0.01, 4.5, 23.95], [-1.03, 0.12, 24.67], [-1.52, 3.48, 24.89], [-2.67, 5.15, 25.56], [-5.46, 1.68, 25.78], [-4.84, 4.09, 26.06], [-3.38, 1.0, 25.87], [-10.39, 4.53, 7.35], [-9.32, 1.42, 7.62], [-8.4, 3.56, 7.63], [-5.46, 0.31, 8.0], [-6.67, 1.91, 8.42], [-7.2, 5.29, 8.68], [-8.28, 0.9, 9.38], [-0.04, 3.63, 9.49], [-10.05, 5.94, 9.81], [-8.9, 2.86, 9.93], [-7.58, 0.98, 11.32], [-6.46, 3.86, 11.6], [-0.02, 0.1, 11.8], [-8.26, 2.9, 11.88], [-9.38, 4.47, 12.57], [-9.88, 1.83, 12.75], [-11.01, 3.41, 13.44], [-8.26, 0.2, 13.57], [-7.29, 2.45, 13.73], [-6.17, 5.35, 13.99], [-10.34, 3.48, 15.38], [-9.22, 0.39, 15.64], [-8.26, 2.63, 15.8], [-5.5, 5.42, 15.93], [-6.63, 1.0, 16.62], [-7.13, 4.36, 16.79], [-8.26, 5.94, 17.48], [-11.01, 2.73, 17.61], [-10.05, 4.97, 17.77], [-8.92, 1.88, 18.03], [-7.59, 0.01, 19.42], [-6.47, 2.91, 19.68], [-11.01, 5.16, 19.84], [-8.26, 1.95, 19.97], [-9.38, 3.52, 20.66], [-9.88, 0.89, 20.83], [-0.0, 2.47, 21.51], [-8.25, 5.26, 21.64], [-7.3, 1.5, 21.8], [-6.18, 4.39, 22.04], [-10.37, 2.57, 23.48], [-9.19, 5.31, 23.7], [-8.28, 1.84, 23.85], [-5.54, 4.45, 23.98], [-6.55, 0.13, 24.55], [-7.17, 3.52, 24.88], [-8.15, 5.23, 25.51], [-0.02, 1.78, 25.93], [-9.91, 4.1, 26.12], [-8.94, 1.03, 25.87], [-4.14, 3.3, 40.65], [-5.98, 2.01, 39.85], [-4.14, 5.55, 39.76], [-5.98, 4.31, 38.93], [-4.14, 1.35, 38.12], [-5.98, 2.72, 37.05], [-4.14, 5.05, 36.97], [-5.98, 0.39, 36.1], [-4.14, 3.33, 35.27], [-5.97, 2.01, 34.3], [-4.14, 5.67, 34.25], [-5.97, 4.35, 33.28], [-4.2, 1.29, 32.45], [-6.05, 2.63, 31.58], [-4.15, 4.96, 31.54], [-5.99, 0.33, 30.46], [-4.03, 3.41, 29.62], [-5.84, 2.14, 28.81], [-4.22, 5.74, 28.8], [-5.56, 4.21, 27.55], [-7.81, 3.3, 40.65], [-9.65, 2.01, 39.85], [-7.81, 5.55, 39.76], [-9.64, 4.31, 38.93], [-7.81, 1.35, 38.12], [-9.65, 2.72, 37.05], [-7.81, 5.05, 36.97], [-9.65, 0.39, 36.1], [-7.8, 3.33, 35.27], [-9.64, 2.01, 34.3], [-7.8, 5.67, 34.25], [-9.64, 4.35, 33.28], [-7.84, 1.27, 32.43], [-9.68, 2.65, 31.6], [-7.82, 4.97, 31.29], [-9.64, 0.35, 30.5], [-7.73, 3.4, 29.43], [-9.65, 2.15, 28.82], [-7.52, 5.46, 28.16], [-9.7, 4.37, 27.75], [-0.47, 3.3, 40.65], [-2.31, 2.01, 39.85], [-0.47, 5.55, 39.76], [-2.31, 4.31, 38.93], [-0.47, 1.35, 38.12], [-2.31, 2.72, 37.05], [-0.48, 5.05, 36.97], [-2.31, 0.39, 36.1], [-0.47, 3.33, 35.27], [-2.3, 2.01, 34.3], [-0.47, 5.67, 34.25], [-2.3, 4.35, 33.28], [-0.5, 1.31, 32.46], [-2.38, 2.62, 31.59], [-0.52, 4.97, 31.54], [-2.3, 0.36, 30.4], [-0.39, 3.44, 29.66], [-2.14, 2.2, 28.79], [-0.32, 5.76, 28.8], [-2.23, 4.54, 27.99]], "relaxed_positions_A": [[-4.89, 4.53, 7.35], [-3.82, 1.42, 7.62], [-2.9, 3.56, 7.63], [-10.96, 0.31, 8.0], [-1.16, 1.91, 8.42], [-1.7, 5.29, 8.68], [-2.78, 0.9, 9.38], [-5.54, 3.63, 9.49], [-4.55, 5.94, 9.81], [-3.4, 2.86, 9.93], [-2.07, 0.98, 11.32], [-0.96, 3.86, 11.6], [-5.52, 0.1, 11.8], [-2.75, 2.9, 11.88], [-3.88, 4.47, 12.57], [-4.38, 1.83, 12.75], [-5.5, 3.41, 13.44], [-2.75, 0.2, 13.57], [-1.79, 2.45, 13.73], [-0.67, 5.35, 13.99], [-4.84, 3.48, 15.38], [-3.71, 0.39, 15.64], [-2.75, 2.63, 15.8], [0.0, 5.42, 15.93], [-1.12, 1.0, 16.62], [-1.63, 4.36, 16.79], [-2.75, 5.94, 17.48], [-5.5, 2.73, 17.61], [-4.54, 4.97, 17.77], [-3.42, 1.88, 18.03], [-2.09, 0.01, 19.42], [-0.96, 2.91, 19.68], [-5.5, 5.16, 19.84], [-2.75, 1.95, 19.97], [-3.88, 3.52, 20.66], [-4.38, 0.89, 20.83], [-5.51, 2.46, 21.52], [-2.77, 5.27, 21.66], [-1.79, 1.5, 21.8], [-0.69, 4.41, 22.02], [-4.89, 2.52, 23.5], [-3.67, 5.15, 23.76], [-2.7, 1.86, 23.87], [-0.01, 4.51, 23.93], [-1.02, 0.13, 24.65], [-1.5, 3.49, 24.88], [-2.65, 5.17, 25.56], [-5.44, 1.69, 25.79], [-4.89, 4.07, 26.06], [-3.38, 1.02, 25.83], [-10.39, 4.53, 7.35], [-9.32, 1.42, 7.62], [-8.4, 3.56, 7.63], [-5.46, 0.31, 8.0], [-6.67, 1.91, 8.42], [-7.2, 5.29, 8.68], [-8.28, 0.9, 9.38], [-0.04, 3.63, 9.49], [-10.05, 5.94, 9.81], [-8.9, 2.86, 9.93], [-7.58, 0.98, 11.32], [-6.46, 3.86, 11.6], [-0.02, 0.1, 11.8], [-8.26, 2.9, 11.88], [-9.38, 4.47, 12.57], [-9.88, 1.83, 12.75], [-11.01, 3.41, 13.44], [-8.26, 0.2, 13.57], [-7.29, 2.45, 13.73], [-6.17, 5.35, 13.99], [-10.34, 3.48, 15.38], [-9.22, 0.39, 15.64], [-8.26, 2.63, 15.8], [-5.5, 5.42, 15.93], [-6.63, 1.0, 16.62], [-7.13, 4.36, 16.79], [-8.26, 5.94, 17.48], [-11.01, 2.73, 17.61], [-10.05, 4.97, 17.77], [-8.92, 1.88, 18.03], [-7.59, 0.01, 19.42], [-6.47, 2.91, 19.68], [-11.01, 5.16, 19.84], [-8.26, 1.95, 19.97], [-9.38, 3.52, 20.66], [-9.88, 0.89, 20.83], [0.0, 2.47, 21.51], [-8.24, 5.26, 21.64], [-7.29, 1.5, 21.79], [-6.17, 4.4, 22.04], [-10.36, 2.58, 23.47], [-9.2, 5.32, 23.69], [-8.27, 1.83, 23.85], [-5.55, 4.44, 23.98], [-6.54, 0.13, 24.56], [-7.19, 3.53, 24.86], [-8.16, 5.23, 25.51], [-0.01, 1.8, 25.91], [-9.91, 4.09, 26.11], [-8.94, 1.03, 25.86], [-4.15, 3.29, 40.69], [-5.99, 2.01, 39.89], [-4.15, 5.55, 39.79], [-5.98, 4.31, 38.97], [-4.15, 1.35, 38.16], [-5.99, 2.71, 37.09], [-4.15, 5.04, 37.01], [-5.99, 0.38, 36.14], [-4.14, 3.33, 35.31], [-5.98, 2.01, 34.33], [-4.14, 5.66, 34.29], [-5.98, 4.34, 33.31], [-4.21, 1.28, 32.47], [-6.06, 2.61, 31.63], [-4.18, 4.94, 31.59], [-6.0, 0.33, 30.47], [-4.04, 3.41, 29.67], [-5.84, 2.16, 28.85], [-4.23, 5.7, 28.83], [-5.57, 4.21, 27.56], [-7.82, 3.29, 40.69], [-9.66, 2.01, 39.89], [-7.82, 5.55, 39.79], [-9.65, 4.31, 38.97], [-7.82, 1.35, 38.16], [-9.65, 2.71, 37.09], [-7.82, 5.04, 37.01], [-9.65, 0.38, 36.14], [-7.81, 3.33, 35.31], [-9.65, 2.01, 34.33], [-7.81, 5.66, 34.29], [-9.65, 4.34, 33.31], [-7.86, 1.27, 32.45], [-9.71, 2.64, 31.66], [-7.83, 4.95, 31.36], [-9.64, 0.34, 30.51], [-7.74, 3.38, 29.49], [-9.67, 2.18, 28.88], [-7.54, 5.43, 28.21], [-9.7, 4.34, 27.74], [-0.48, 3.29, 40.69], [-2.32, 2.01, 39.89], [-0.48, 5.55, 39.79], [-2.32, 4.31, 38.97], [-0.48, 1.35, 38.16], [-2.32, 2.71, 37.09], [-0.48, 5.04, 37.01], [-2.32, 0.38, 36.14], [-0.48, 3.33, 35.31], [-2.31, 2.01, 34.33], [-0.48, 5.66, 34.29], [-2.31, 4.34, 33.31], [-0.53, 1.31, 32.49], [-2.41, 2.62, 31.66], [-0.52, 4.96, 31.57], [-2.32, 0.34, 30.45], [-0.4, 3.49, 29.66], [-2.16, 2.2, 28.86], [-0.32, 5.77, 28.77], [-2.25, 4.51, 27.98]], "largest_force_eV_per_A": 0.026}, "run_times": ["structure search with the learned potential PET-MAD and D3 (160 atoms): 363 s on 16 vCPUs (AMD EPYC).", "r²SCAN+rVV10 potentials and edges of a bulk crystal in our DFT code (10 atoms): 6 s on 16 vCPUs (AMD EPYC).", "HSE06 band edges of a bulk crystal in our DFT code (10 atoms): 25 s on 16 vCPUs (Intel Xeon).", "r²SCAN+rVV10 relaxation of a slab in our DFT code, 3 runs (60 to 160 atoms): 84 to 707 s each on 16 vCPUs (AMD EPYC, Intel Xeon).", "r²SCAN+rVV10 single point of a slab in our DFT code (160 atoms): 229 s on 60 vCPUs (Intel Xeon).", "r²SCAN+rVV10 single point of a slab in our DFT code, 2 runs (60 to 100 atoms): 56 to 190 s each on 16 vCPUs (AMD EPYC, Intel Xeon)."]}